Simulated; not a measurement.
{"material": "Fm-3m BaS(100) on Fm-3m K₂PdCl₆(100)", "family": "junctions of semiconductors and insulators", "design": {"substrate": "K2PdCl6", "film": "BaS", "fit": 1}, "method": "One abrupt interface between two stoichiometric slabs in vacuum, at 0 K, with the film strained to the substrate. Indices are on the axes of each space group's standard setting. Each crystal was relaxed beforehand in r²SCAN+rVV10 in VASP. The learned potential PET-MAD ranked its faces and endings, and with D3 chose the arrangement, and but for magnetic metals and some other magnets set the film's thinning and inner displacements and each slab's far face, which DFT holds as they are. r²SCAN+rVV10 in our DFT code (PAW, 480 eV, dipole correction) relaxed up to 6 Å on each side of the interface, and the same atoms of each slab alone, for up to three pairs of endings. The values are those of the pair with the highest work of separation less the cost of its two cuts, which is the potential's less what the bare slabs gain in DFT. Band edges are those of the unstrained bulk crystals in HSE06, plus any spin–orbit shift from r²SCAN in VASP, lined up by the atoms' potentials in each slab's middle, and followed to the interface along any field there.", "check_against_measurements": {"summary": "The valence offsets were compared with published measurements on 103 pairs, whatever face was measured, and the conduction offsets on 40, many of them derived from measured gaps. They were 0.91 and 0.93 eV off (root mean square). Half of the valence offsets were within 0.38 eV, but 19 missed by over 1 eV, and the worst by 3.9 eV. Sorted afterwards, those with a face that is said to be made neutral by a partly filled plane, or with a warning of a field, did no better than predicting no change, and those with a gap of over 6 eV were about 1.2 eV off. The work and the dipole are unchecked. About a fifth of the library was added after this comparison: most of its magnets, ordered alloys and semimetals, every crystal of over 24 atoms, and those with Pr, Nd or a noble gas.", "properties": {"valence offset": {"bar": "missed, with a mean error in a change of 0.92 eV, against a bar of 0.35 and 1.76 for predicting no change", "least_change_taken_as_resolved": "0.95 eV"}, "conduction offset": {"bar": "missed, with a mean error in a change of 0.70 eV, against a bar of 0.35 and 1.42 for predicting no change", "least_change_taken_as_resolved": "0.95 eV"}}}, "known_limit": "Our DFT code often warns that a k-mesh, which is shifted off Γ, lacks the crystal's symmetry. For 107 bulk crystals with that warning, the HSE06 gaps were within 0.1 eV of VASP's. Its effect on the slabs is untested.", "warnings": ["Nothing tests how far the two crystals would react in time, or whether this interface could be grown. Other faces, endings or oxygen contents can give very different values."], "caution": "Some of these results are doubtful; see the notes after them.", "substrate": {"formula": "K2PdCl6", "space_group": "Fm-3m", "lattice_lengths_A": [9.62, 9.62, 9.62], "face": "(100)", "cells_in_the_ending": 1, "outer_planes_before_relaxing": "KCl, PdCl₄ at 2.4 Å (the cut goes through a plane of K₂Cl₂, and leaves it partly filled, with KCl)", "on_the_relaxed_bare_face": "each element's outermost atom lies at a depth of 0.0 Å for Cl, 0.4 Å for K and 2.3 Å for Pd", "hse06_gap_eV": 2.14, "r2scan_rvv10_gap_without_spin_orbit_coupling_eV": 1.23, "spin_orbit_coupling_included": true, "bare_ionisation_energy_eV": 6.71, "bare_electron_affinity_eV": 4.57}, "film": {"formula": "BaS", "space_group": "Fm-3m", "lattice_lengths_A": [6.388, 6.388, 6.388], "face": "(100)", "cells_in_the_ending": 1, "outer_planes_before_relaxing": "BaS, BaS at 3.2 Å", "on_the_relaxed_bare_face": "each element's outermost atom lies at a depth of 0.0 Å for Ba and 0.0 Å for S", "note": "The lattice lengths are the unstrained crystal's, and the bare levels the strained film's.", "hse06_gap_eV": 3.07, "r2scan_rvv10_gap_without_spin_orbit_coupling_eV": 2.5, "spin_orbit_coupling_included": true, "bare_ionisation_energy_eV": 4.5, "bare_electron_affinity_eV": 1.44}, "fit": "5 cells of BaS(100) on 2 of K₂PdCl₆(100), with [031] along [001], in 92.5 Å² and 150 atoms; the film is strained by −4.8% and −4.8% in the plane and +1.8% along its normal", "values": {"valence_offset_eV": 1.8, "conduction_offset_eV": 2.73, "work_of_separation_J_per_m2": 0.27, "shortest_distance_across_A": 2.76, "interface_dipole_eV": -0.41, "alignment": "staggered (type II), with the lower conduction edge in K₂PdCl₆ and the higher valence edge in BaS"}, "standard_errors": {"valence_offset_eV": 0.2, "conduction_offset_eV": 0.2, "interface_dipole_eV": 0.2}, "definitions": {"valence_offset_eV": "The film's valence edge less the substrate's.", "conduction_offset_eV": "The film's conduction edge less the substrate's.", "work_of_separation_J_per_m2": "The energy to part the interface into two relaxed slabs, with the film still strained.", "shortest_distance_across_A": "The shortest distance between an atom of the substrate and one of the film.", "interface_dipole_eV": "How far joining raises the film's levels against the substrate's, from where a common vacuum level puts them.", "standard_errors": "Rough allowances for tied endings, a field in a slab, charge in r²SCAN's bands or a semimetal's gap on the k-mesh. They aren't statistical, and leave out the method's own error."}, "search": ["the learned potential PET-MAD, with D3's dispersion, relaxed 32 placings, and has a work of separation of 0.47 J/m² for this one", "K₂PdCl₆ ends, before relaxing and in one cell of its face, in KCl, PdCl₄ at 2.4 Å (the cut goes through a plane of K₂Cl₂, and leaves it partly filled, with KCl)", "BaS ends, before relaxing and in one cell of its face, in BaS, BaS at 3.2 Å"], "other_endings": [], "bonding": "shortest distance across 2.76 Å (S–Cl, the film's atom first); contacts within 1.17 times their covalent radii and 0.7 Å of both atoms' shortest: Ba–Cl 4.3 per nm² at 3.18–3.39 Å, S–K 1.1 per nm² at 3.22 Å, Ba–K 1.1 per nm² at 3.74 Å", "structure": {"cell_A": [[6.802, 6.802, 0.0], [-6.802, 6.802, 0.0], [0.0, 0.0, 57.6]], "symbols": "K Cl Pd Cl Cl Cl Cl Cl K K Cl Pd Cl Cl Cl Cl Cl K K Cl Pd Cl Cl Cl Cl Cl K K Cl Pd Cl Cl Cl Cl Cl K K Cl Pd Cl Cl Cl Cl Cl K K Cl Pd Cl Cl Cl Cl Cl K K Cl Pd Cl Cl Cl Cl Cl K K Cl Pd Cl Cl Cl Cl Cl K K Cl Pd Cl Cl Cl Cl Cl K K Cl Pd Cl Cl Cl Cl Cl K Ba S Ba S Ba S Ba S Ba S Ba S Ba S Ba S Ba S Ba S Ba S Ba S Ba S Ba S Ba S Ba S Ba S Ba S Ba S Ba S Ba S Ba S Ba S Ba S Ba S Ba S Ba S Ba S Ba S Ba S", "substrate_atoms": 90, "positions_from_the_learned_potential_A": [[-0.06, 3.4, 7.6], [6.78, 6.8, 7.15], [0.0, 13.6, 9.49], [-1.66, 8.42, 9.54], [1.65, 5.16, 9.51], [-1.64, 11.96, 9.55], [1.64, 1.64, 9.51], [-6.78, 6.8, 11.81], [-3.4, 6.8, 11.93], [0.0, 3.4, 12.01], [3.39, 3.4, 12.06], [3.4, 3.4, 14.39], [1.76, 5.04, 14.39], [-1.76, 8.56, 14.39], [-5.04, 8.56, 14.39], [5.04, 5.04, 14.39], [3.4, 3.4, 16.71], [0.0, 3.4, 16.79], [-3.4, 6.8, 16.79], [0.0, 0.0, 16.87], [0.0, 0.0, 19.2], [-1.64, 8.44, 19.2], [1.64, 5.16, 19.2], [5.16, 5.16, 19.2], [-5.16, 8.44, 19.2], [0.0, 0.0, 21.52], [-3.4, 6.8, 21.6], [0.0, 3.4, 21.6], [3.4, 3.4, 21.68], [3.4, 3.4, 24.01], [1.76, 5.04, 24.01], [-1.76, 8.56, 24.01], [1.76, 1.76, 24.01], [5.04, 5.04, 24.01], [3.41, 3.43, 26.35], [-0.02, 3.24, 26.18], [-3.35, 6.83, 26.29], [6.57, 6.88, 26.43], [-0.03, 0.05, 28.73], [-1.67, 8.41, 29.06], [1.86, 5.46, 29.96], [5.11, 5.21, 28.77], [1.64, 1.67, 28.55], [0.37, 7.72, 31.69], [0.32, 3.02, 30.78], [-0.06, 10.2, 7.6], [-0.02, 6.8, 7.15], [0.0, 6.8, 9.49], [5.15, 8.42, 9.54], [-5.15, 5.16, 9.51], [-1.64, 5.16, 9.55], [1.64, 8.44, 9.51], [0.02, 6.8, 11.81], [3.41, 6.8, 11.93], [0.0, 10.2, 12.01], [3.39, 10.2, 12.06], [-3.4, 3.4, 14.39], [1.76, 11.85, 14.39], [5.04, 8.56, 14.39], [1.76, 8.56, 14.39], [-1.76, 5.04, 14.39], [-3.4, 3.4, 16.71], [0.0, 10.2, 16.79], [3.4, 6.8, 16.79], [0.0, 6.8, 16.87], [0.0, 6.8, 19.2], [-1.64, 1.64, 19.2], [-5.16, 5.16, 19.2], [-1.64, 5.16, 19.2], [1.64, 8.44, 19.2], [0.0, 6.8, 21.52], [3.4, 6.8, 21.6], [0.0, 10.2, 21.6], [-3.4, 3.4, 21.68], [-3.4, 3.4, 24.01], [1.76, 11.85, 24.01], [5.04, 8.56, 24.01], [1.76, 8.56, 24.01], [-1.76, 5.04, 24.01], [-3.36, 3.39, 26.35], [-0.03, 10.29, 26.25], [3.29, 6.77, 26.36], [-0.21, 6.09, 27.32], [0.04, 6.91, 29.48], [5.1, 8.49, 28.96], [-5.14, 5.26, 28.5], [-1.57, 5.36, 30.39], [1.57, 8.46, 28.66], [-6.73, 6.77, 31.15], [0.19, 10.53, 30.54], [-0.23, 2.65, 50.45], [-1.59, 5.37, 50.41], [-1.59, 5.38, 47.23], [-0.23, 2.66, 47.24], [-0.24, 2.65, 43.97], [-1.6, 5.37, 43.97], [-1.6, 5.37, 40.72], [-0.24, 2.65, 40.72], [-0.31, 2.64, 37.21], [-1.58, 5.37, 37.55], [-1.52, 5.55, 33.56], [-0.33, 2.71, 33.97], [-2.95, 8.09, 50.45], [2.49, 4.01, 50.41], [2.49, 4.02, 47.23], [-2.96, 8.1, 47.24], [-2.96, 8.09, 43.97], [2.48, 4.01, 43.97], [2.48, 4.01, 40.72], [-2.96, 8.09, 40.72], [-2.95, 8.06, 37.45], [2.46, 3.98, 37.49], [2.47, 4.04, 34.29], [-2.96, 8.12, 34.35], [5.21, 5.37, 50.45], [3.85, 8.09, 50.41], [3.85, 8.1, 47.23], [5.21, 5.38, 47.24], [5.2, 5.37, 43.97], [3.84, 8.09, 43.97], [3.84, 8.09, 40.72], [5.2, 5.37, 40.72], [5.16, 5.43, 37.38], [3.85, 8.12, 37.69], [3.79, 7.99, 33.05], [5.16, 5.42, 34.25], [2.49, 10.81, 50.45], [-5.67, 6.73, 50.41], [-5.68, 6.74, 47.23], [2.49, 10.82, 47.24], [2.48, 10.82, 43.97], [-5.68, 6.73, 43.97], [-5.68, 6.73, 40.72], [2.48, 10.82, 40.72], [2.56, 10.79, 37.19], [-5.68, 6.71, 37.41], [-5.68, 6.73, 34.09], [2.56, 10.77, 33.94], [1.13, 6.73, 50.45], [-0.23, 9.46, 50.41], [-0.23, 9.46, 47.23], [1.13, 6.74, 47.24], [1.12, 6.73, 43.97], [-0.24, 9.45, 43.97], [-0.24, 9.45, 40.72], [1.12, 6.73, 40.72], [1.14, 6.75, 37.52], [-0.23, 9.51, 37.51], [-0.22, 9.46, 34.35], [1.29, 6.79, 34.54]], "relaxed_positions_A": [[-0.06, 3.4, 7.6], [6.78, 6.8, 7.15], [0.0, 13.6, 9.49], [-1.66, 8.42, 9.54], [1.65, 5.16, 9.51], [-1.64, 11.96, 9.55], [1.64, 1.64, 9.51], [-6.78, 6.8, 11.81], [-3.4, 6.8, 11.93], [0.0, 3.4, 12.01], [3.39, 3.4, 12.06], [3.4, 3.4, 14.39], [1.76, 5.04, 14.39], [-1.76, 8.56, 14.39], [-5.04, 8.56, 14.39], [5.04, 5.04, 14.39], [3.4, 3.4, 16.71], [0.0, 3.4, 16.79], [-3.4, 6.8, 16.79], [0.0, 0.0, 16.87], [0.0, 0.0, 19.2], [-1.64, 8.44, 19.2], [1.64, 5.16, 19.2], [5.16, 5.16, 19.2], [-5.16, 8.44, 19.2], [0.0, 0.0, 21.52], [-3.4, 6.8, 21.6], [0.0, 3.4, 21.6], [3.4, 3.4, 21.68], [3.4, 3.4, 24.01], [1.76, 5.04, 24.01], [-1.76, 8.56, 24.01], [1.76, 1.76, 24.01], [5.04, 5.04, 24.01], [3.41, 3.41, 26.34], [-0.02, 3.3, 26.28], [-3.38, 6.82, 26.36], [6.7, 6.82, 26.39], [0.0, 0.03, 28.71], [-1.63, 8.51, 29.37], [1.8, 5.34, 29.57], [5.2, 5.14, 28.72], [1.66, 1.66, 28.59], [0.57, 7.35, 31.79], [0.25, 3.04, 30.76], [-0.06, 10.2, 7.6], [-0.02, 6.8, 7.15], [0.0, 6.8, 9.49], [5.15, 8.42, 9.54], [-5.15, 5.16, 9.51], [-1.64, 5.16, 9.55], [1.64, 8.44, 9.51], [0.02, 6.8, 11.81], [3.41, 6.8, 11.93], [0.0, 10.2, 12.01], [3.39, 10.2, 12.06], [-3.4, 3.4, 14.39], [1.76, 11.85, 14.39], [5.04, 8.56, 14.39], [1.76, 8.56, 14.39], [-1.76, 5.04, 14.39], [-3.4, 3.4, 16.71], [0.0, 10.2, 16.79], [3.4, 6.8, 16.79], [0.0, 6.8, 16.87], [0.0, 6.8, 19.2], [-1.64, 1.64, 19.2], [-5.16, 5.16, 19.2], [-1.64, 5.16, 19.2], [1.64, 8.44, 19.2], [0.0, 6.8, 21.52], [3.4, 6.8, 21.6], [0.0, 10.2, 21.6], [-3.4, 3.4, 21.68], [-3.4, 3.4, 24.01], [1.76, 11.85, 24.01], [5.04, 8.56, 24.01], [1.76, 8.56, 24.01], [-1.76, 5.04, 24.01], [-3.38, 3.4, 26.34], [-0.02, 10.19, 26.37], [3.26, 6.76, 26.52], [-0.32, 6.32, 27.12], [0.05, 6.91, 29.48], [5.13, 8.46, 28.79], [-5.1, 5.25, 28.61], [-1.58, 5.38, 30.31], [1.59, 8.5, 28.78], [-6.87, 6.79, 31.12], [0.29, 10.5, 30.73], [-0.23, 2.68, 50.32], [-1.59, 5.4, 50.28], [-1.59, 5.4, 47.1], [-0.23, 2.69, 47.11], [-0.24, 2.68, 43.84], [-1.6, 5.4, 43.84], [-1.6, 5.4, 40.59], [-0.24, 2.68, 40.59], [-0.29, 2.66, 37.19], [-1.57, 5.4, 37.29], [-1.57, 5.52, 33.64], [-0.29, 2.72, 33.92], [-2.95, 8.12, 50.32], [2.49, 4.04, 50.28], [2.49, 4.04, 47.1], [-2.95, 8.13, 47.11], [-2.96, 8.12, 43.84], [2.49, 4.04, 43.84], [2.49, 4.04, 40.59], [-2.96, 8.12, 40.59], [-2.95, 8.09, 37.38], [2.46, 4.02, 37.31], [2.5, 4.04, 34.18], [-2.95, 8.15, 34.24], [5.21, 5.4, 50.32], [3.85, 8.12, 50.28], [3.85, 8.13, 47.1], [5.21, 5.41, 47.11], [5.21, 5.4, 43.84], [3.85, 8.12, 43.84], [3.85, 8.12, 40.59], [5.21, 5.4, 40.59], [5.18, 5.45, 37.33], [3.84, 8.13, 37.48], [3.86, 8.07, 33.2], [5.19, 5.43, 34.12], [2.49, 10.84, 50.32], [-5.67, 6.76, 50.28], [-5.67, 6.77, 47.1], [2.49, 10.85, 47.11], [2.49, 10.84, 43.84], [-5.68, 6.76, 43.84], [-5.68, 6.76, 40.59], [2.49, 10.84, 40.59], [2.54, 10.82, 37.17], [-5.68, 6.74, 37.27], [-5.65, 6.76, 34.05], [2.52, 10.79, 33.83], [1.13, 6.76, 50.32], [-0.23, 9.48, 50.28], [-0.23, 9.49, 47.1], [1.13, 6.77, 47.11], [1.12, 6.76, 43.84], [-0.24, 9.48, 43.84], [-0.24, 9.48, 40.59], [1.12, 6.76, 40.59], [1.13, 6.77, 37.46], [-0.23, 9.52, 37.38], [-0.24, 9.49, 34.29], [1.27, 6.85, 34.41]], "largest_force_eV_per_A": 0.062}, "notes_on_the_results": {"warnings": ["K₂PdCl₆'s bare levels, and so the dipole, are those of its partly filled plane, and may be far from a real surface's. So may the line-up, where the crystals hardly bond.", "In the slab of BaS, the elements' potentials have shifted from the bulk's by amounts that differ by 0.32 eV, and their mean places its edges.", "In r²SCAN's narrower gaps the two crystals' bands overlap, so charge that passes between them may make the offsets too small.", "The joined cell has rearranged, moving an atom of Cl in K₂PdCl₆ by 1.5 Å, and another search could end elsewhere."]}, "run_times": ["structure search with the learned potential PET-MAD and D3 (150 atoms): 481 s on 16 vCPUs (AMD EPYC).", "r²SCAN+rVV10 potentials and edges of a bulk crystal in our DFT code, 2 runs (2 to 9 atoms): 5 to 6 s each on 16 vCPUs (AMD EPYC).", "HSE06 band edges of a bulk crystal in our DFT code, 2 runs (2 to 9 atoms): 8 to 10 s each on 16 vCPUs (AMD EPYC).", "r²SCAN+rVV10 relaxation of a slab in our DFT code, 3 runs (60 to 150 atoms): 32 to 1,257 s each on 16 vCPUs (Intel Xeon).", "r²SCAN+rVV10 single point of a slab in our DFT code, 3 runs (60 to 150 atoms): 27 to 212 s each on 16 vCPUs (Intel Xeon)."]}